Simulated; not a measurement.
{"formula": "SnAt2", "space_group": "P6_3mc", "property": "relaxed structure and formation energy", "method": {"name": "r²SCAN+rVV10", "program": "our DFT code", "known_error": "On layered crystals in our tests, it missed measured formation enthalpies by 0.08 eV per atom and volumes by 1.9% on average."}, "notes": ["A learned potential took the relaxation's first steps, and DFT finished it. No distortion of lower symmetry was looked for, except any that an order of spins or orbitals brings, so the crystal may be unstable against one.", "The values with spin–orbit coupling rest on a further run, with no atom moved. All the others leave it out. In our tests on six compounds, our DFT code and VASP differed by 0.01 eV per atom on average in the coupling's effect on the formation energy.", "The hull is built from a list of measured and predicted phases of these elements, in the same method. Most of those were relaxed by a learned potential and then loosely by DFT, which in a few left the potential's cell as it was.", "A label such as At1 counts that element's sites, in the structure's order.", "Nearly all the compounds of At from which the hull is built are copies of like elements' compounds, so a missing competing phase is likelier than usual.", "Spin–orbit coupling, left out unless a result names it, is strong in At. In our r²SCAN tests it raised four astatides' formation energies by 0.2 eV per At atom, lowered KAtF₄'s by as much, and narrowed the astatides' gaps by up to 0.9 eV.", "Astatine has no stable isotope, so this crystal is radioactive.", "Its two gaps alone don't show whether spin–orbit coupling has inverted the bands.", "The gap in r²SCAN+rVV10 is typically 20 to 30% too narrow, by our tests.", "With spin–orbit coupling a gap in r²SCAN+rVV10 is usually too narrow, unless the bands are inverted, so it needn't be nearer the real one than the gap without."], "structure": {"cell": {"a": 4.531, "c": 14.456}, "sites": [["Sn", "2b", "1/3", "2/3", 0], ["At", "2a", 0, 0, 0.1349], ["At", "2b", "1/3", "2/3", 0.3652]], "relaxed_in": "r²SCAN+rVV10", "before_relaxation": {"source": "a guess, made by putting other elements into another crystal's structure, with its cell estimated from like compounds, by learned potentials and a fit to DFT's volumes", "space_group": "P6_3mc", "cell": {"a": 4.513, "c": 15.438}, "sites": [["Sn", "2b", "1/3", "2/3", 0], ["At", "2a", 0, 0, 0.1389], ["At", "2b", "1/3", "2/3", 0.362]]}}, "values": {"formation_energy_eV_per_atom": -0.375, "energy_above_hull_meV_per_atom": 0, "band_gap_eV": 1.25, "gap_is_direct": true, "least_direct_gap_eV": 1.25, "density_g_per_cm3": 6.96, "volume_Å3_per_atom": 42.83, "magnetic_order": "none", "formation_energy_with_spin_orbit_eV_per_atom": -0.28, "band_gap_with_spin_orbit_eV": 0.68, "least_direct_gap_with_spin_orbit_eV": 0.68, "dimensions_of_bonding": 2, "is_polar": true, "nearest_neighbours_Å": {"Sn–At": 3.26}, "neighbours": {"Sn": "6 At at 3.26 Å [SnAt₆ octahedron]", "At1": "3 Sn at 3.26 Å", "At2": "3 Sn at 3.26 Å"}, "lowest_mixture_of_other_formulas": [{"formula": "SnAt4", "space_group": "Pa-3", "share_of_atoms": 0.833, "formation_energy_eV_per_atom": -0.24, "structure_is_by_analogy": true}, {"formula": "Sn", "share_of_atoms": 0.167}], "energy_above_that_mixture_meV_per_atom": -175}, "notes_on_the_results": {"notes": ["The strongest bonds, judged by their lengths, form layers, and the shortest contact between those is At–At at 4.23 Å.", "The formation energy is relative to grey Sn and solid At₂ (a calculated form, as the solid has never been made).", "Another structure of this formula, one built by analogy in space group R-3m, is level with the crystal, and has nearly the same volume.", "The relaxed crystal is itself among the listed phases, one built by analogy with a form of PbI₂.", "No moments survive from a start with parallel spins.", "The band gap is direct, at Γ."]}, "run_times": {"relaxation_and_ground_state": ["The learned potential PET-MAD, first guess at the structure, which DFT may not use (6 atoms): 10 s on 4 vCPUs (Intel Xeon).", "Our DFT code, r²SCAN+rVV10 single point, 2 runs (6 atoms, 50 k-points): 20 s and 57 s (spin-polarised) on 4 vCPUs (Intel Xeon).", "Our DFT code, r²SCAN+rVV10 relaxation, unconverged (6 atoms, 50 k-points, 31 steps): 10 min on 4 vCPUs (Intel Xeon).", "Our DFT code, r²SCAN+rVV10 relaxation, 2 runs (6 atoms): 28 s (50 k-points, 2 steps) and 6.0 min (192 k-points, 14 steps) on 4 vCPUs (Intel Xeon).", "Our DFT code, r²SCAN+rVV10 single point with band energies, 2 runs (6 atoms, 50 k-points): 22 s (bands at 3 k-points) and 47 s (bands at 44 k-points) on 4 vCPUs (Intel Xeon).", "Our DFT code, r²SCAN+rVV10+SOC single point with band energies (6 atoms, 50 k-points, bands at 8 k-points): 1.8 min on 4 vCPUs (Intel Xeon).", "Our DFT code, r²SCAN+rVV10+SOC single point with band energies (6 atoms, 50 k-points, with a search for the band edges over many further k-points): 46 s on 16 vCPUs (AMD EPYC).", "Together these used 97 vCPU-minutes."]}}